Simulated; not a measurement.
{"subject": "Diffusion of Co along the coincidence interface of Cu(111) with two sheets of graphene", "series": ["Solutes and the host's own atoms diffusing along the coincidence interface of Cu(111) with two sheets of graphene, in which the moving element changes", "Diffusion of Co along interfaces of Cu (fcc), in which the liner or cap changes"], "method": "Plane-wave PAW r²SCAN+rVV10, at a cutoff of 510 eV, with no spin–orbit coupling, zero-point energy, tunnelling or entropy. The periodic cell has 136 sites and one defect, 8.7 Å from its images. Its size is fixed, as are the atoms at its second interface, 15.5 Å away through the Cu and 6.6 Å on the other side. The sheets were kept from sliding as a whole. The perfect crystal's cell has 108 sites, and meshes that are about as dense. A learned potential proposed the defect's forms and the hops between them, some of several atoms at once, from 4.5 Å into the Cu, where heights are negative, to 1.0 Å beyond the interface. The guest wasn't tried on the sites of the C or inside that, where it may lie lower. An optimiser of ours then relaxed on r²SCAN+rVV10's forces the forms that might be lowest, and the forms and saddles of the lowest routes, aiming at 0.03 eV/Å, on 6 k-points and with a Gaussian smearing of 0.25 eV. Hops in which atoms pass from site to site in a ring round the cell were left out. Each relaxed hop was traced from end to end, in steps that move no atom by more than about 1 Å, so a short one may have no points but its ends and its top. No frequencies were calculated. Each energy is a single point on 36 k-points, with a search for lower electronic states, extrapolated from a smearing of 0.15 eV. There the program solves a few k-points and interpolates to the rest, and the search's trials take a coarser mesh. The other methods are such single points on r²SCAN+rVV10's deciding structures, on 36 k-points, scaled to their own volume of Cu: rev-vdW-DF2 (390 eV, lengths × 1.0138) and RPBE+D4 (390 eV, lengths × 0.998). Lengths, charges and moments are r²SCAN+rVV10's. A route is a chain of hops that carries Co on without end, at least partly along the named direction, and its migration barrier is its highest point over that defect's lowest form. A guest and its vacancy or extra atom travel together, within about half the cell's width, so routes on which they part are left out. Each activation energy counts from the lowest state in its own cell, so where the interface binds the mover it can have a higher one than the crystal and still carry more. An activation energy adds the cost of forming that defect from the lowest state of Co in the same cell, with the host's atoms taken from or given to the perfect crystal.", "known_errors": "In random cases without a gap, a second search, twice as hard and on another potential, changed the easiest direction's value by 0.03 eV on average (2% of the mean value), and by over 0.1 eV in 4 of 32, and the other direction's by 0.02 eV on average (1% of the mean value), and by over 0.1 eV in 3 of 32. In tests, mostly of metals' grain boundaries, a new search in a cell of about twice the area changed the easiest direction's value by 0.15 eV on average (8% of the mean value), and by over 0.1 eV in 7 of 12, and the other direction's by 0.13 eV on average (6% of the mean value), and by over 0.1 eV in 3 of 11. One ordered boundary or interface at 0 K isn't a real one, which is more disordered and has many routes.", "lab_check": "This sort missed its lab check, of activation energies along wires' interfaces. Differences between liners or caps were off by 0.39 eV, or 128% of their measured size. Real liners and caps are often amorphous, and ours are crystals.", "clean_interface": {"method": "r²SCAN+rVV10", "surface_cells_of_wire_and_partner": [12, 13], "angle_between_their_shortest_lattice_vectors_deg": 16.1, "wire_strain_percent": 0, "partner_principal_strains_percent": [-1.5, -1.5], "wire_thickness_A": 15.5, "partner_thickness_A": 6.6, "wire_atoms_in_a_full_layer": 12, "wire_atoms_added_at_the_interface": 0, "wires_outer_layers": [{"atoms": 12, "spacing_from_the_partners_first_layer_A": 3.26}], "pairs_across_the_interface": {"Cu-C": {"shortest_A": 3.28}}, "work_of_separation_J_m2": 0.49, "work_of_parting_one_layer_within_the_wire_J_m2": 3.25, "found_by": "learned potentials' searches over translations and the number of the wire's atoms, with the lowest forms relaxed in r²SCAN+rVV10. The orientation and termination were chosen, and the interface was kept sharp."}, "doubts": ["Some of these results are doubtful; see the notes after them."], "in_the_perfect_crystal": [{"defect": "Co on a site", "searched": {"PET-OMAT": {"starts": 5, "forms": 1}, "r²SCAN+rVV10": {"forms": 1}}, "forms": [{"form": "A", "Co": {"neighbours_A": {"Cu": [2.52, 2.52, 2.52, 2.52, 2.52, 2.52, 2.52, 2.52, 2.52, 2.52, 2.52, 2.52]}, "next_atom_beyond_those_A": 3.56, "Voronoi_volume_A3": 11.3, "from_the_nearest_Cu_site_A": 0.0, "Bader_charge_e": 0.19, "moment_muB": 1.82}, "over_the_lowest_form_eV": {"r²SCAN+rVV10": 0.0}}], "lowest_form_over_the_lowest_state_of_Co_here_eV": {"r²SCAN+rVV10": 0.0, "rev-vdW-DF2": 0.0, "RPBE+D4": 0.0}}, {"defect": "Co in place of Cu, with one Cu vacancy", "searched": {"PET-OMAT": {"starts": 20, "forms": 6, "paths": 9}, "r²SCAN+rVV10": {"forms": 6, "paths": 7, "further_tops_looked_at": 1}}, "forms": [{"form": "A", "Co": {"neighbours_A": {"Cu": [2.52, 2.52, 2.52, 2.52, 2.52, 2.52, 2.52, 2.52, 2.52, 2.53, 2.53, 2.53]}, "next_atom_beyond_those_A": 3.55, "Voronoi_volume_A3": 11.3, "from_the_nearest_Cu_site_A": 0.0, "Bader_charge_e": 0.19, "moment_muB": 1.82}, "emptiest_Cu_site_before_it_was_emptied": {"neighbours_A": {"Cu": [2.52, 2.52, 2.52, 2.52, 2.52, 2.52, 2.52, 2.52, 2.52, 2.52, 2.52, 2.52]}, "next_atom_beyond_those_A": 3.56, "Voronoi_volume_A3": 11.3}, "nearest_atom_to_that_site_now_A": 2.48, "Co_to_that_A": 6.66, "over_the_lowest_form_eV": {"r²SCAN+rVV10": 0.0}}, {"form": "B", "Co": {"neighbours_A": {"Cu": [2.51, 2.51, 2.52, 2.52, 2.52, 2.52, 2.52, 2.52, 2.52, 2.52, 2.52, 2.52]}, "next_atom_beyond_those_A": 3.55, "Voronoi_volume_A3": 11.3, "from_the_nearest_Cu_site_A": 0.0, "Bader_charge_e": 0.19, "moment_muB": 1.82}, "emptiest_Cu_site_before_it_was_emptied": {"neighbours_A": {"Cu": [2.52, 2.52, 2.52, 2.52, 2.52, 2.52, 2.52, 2.52, 2.52, 2.52, 2.52, 2.52]}, "next_atom_beyond_those_A": 3.56, "Voronoi_volume_A3": 11.3}, "nearest_atom_to_that_site_now_A": 2.48, "Co_to_that_A": 5.63, "over_the_lowest_form_eV": {"r²SCAN+rVV10": 0.01}}, {"form": "C", "Co": {"neighbours_A": {"Cu": [2.49, 2.49, 2.49, 2.49, 2.51, 2.51, 2.53, 2.53, 2.53, 2.53, 2.55]}, "next_atom_beyond_those_A": 3.5, "Voronoi_volume_A3": 12.1, "from_the_nearest_Cu_site_A": 0.04, "Bader_charge_e": 0.2, "moment_muB": 1.85}, "emptiest_Cu_site_before_it_was_emptied": {"neighbours_A": {"Cu": [2.52, 2.52, 2.52, 2.52, 2.52, 2.52, 2.52, 2.52, 2.52, 2.52, 2.52, 2.52]}, "next_atom_beyond_those_A": 3.56, "Voronoi_volume_A3": 11.3}, "nearest_atom_to_that_site_now_A": 2.48, "Co_to_that_A": 2.48, "over_the_lowest_form_eV": {"r²SCAN+rVV10": 0.04}}], "lowest_form_over_the_lowest_state_of_Co_here_eV": {"r²SCAN+rVV10": 1.25, "rev-vdW-DF2": 1.11, "RPBE+D4": 1.7}, "main_hops": [{"hop": 1, "between_forms": ["C", "C"], "atoms_that_move_A": [["Co", 2.44]], "Co_at_the_top": {"neighbours_A": {"Cu": [2.34, 2.34, 2.34, 2.34, 2.7, 2.71, 2.71, 2.71]}, "next_atom_beyond_those_A": 3.29, "Voronoi_volume_A3": 14.2, "Bader_charge_e": 0.3, "moment_muB": 1.94}, "top_over_its_two_ends_eV": {"r²SCAN+rVV10": [0.8, 0.8]}, "top_over_the_lowest_form_eV": {"r²SCAN+rVV10": 0.84}}, {"hop": 2, "between_forms": ["one that isn't listed", "C"], "atoms_that_move_A": [["Cu", 2.45]], "Cu_at_the_top": {"neighbours_A": {"Cu": [2.32, 2.32, 2.32, 2.32, 2.7, 2.7, 2.71], "Co": [2.72]}, "next_atom_beyond_those_A": 3.29, "Voronoi_volume_A3": 14.2, "Bader_charge_e": 0.07, "moment_muB": -0.0}, "top_over_the_lowest_form_eV": {"r²SCAN+rVV10": 0.86}}], "lowest_route_in_any_direction": {"hops_in_a_repeat": 5, "repeat_A": 2.52, "highest_hop": 2, "migration_barrier_eV": {"r²SCAN+rVV10": 0.86, "rev-vdW-DF2": 0.99, "RPBE+D4": 1.03}}}, {"defect": "Co as an interstitial, or on a site beside an interstitial Cu atom", "not_calculated": "The learned potential put this defect's forms, and any routes that it found, over 1 eV above another's."}], "at_the_interface": [{"defect": "Co on a site", "searched": {"PET-OMAT": {"starts": 24, "forms": 8}, "r²SCAN+rVV10": {"forms": 5}}, "forms": [{"form": "A", "Co": {"height_A": -3.64, "neighbours_A": {"Cu": [2.49, 2.49, 2.49, 2.52, 2.52, 2.52, 2.52, 2.52, 2.52, 2.52, 2.53, 2.53]}, "next_atom_beyond_those_A": 3.53, "Voronoi_volume_A3": 11.2, "from_the_nearest_Cu_site_A": 0.02, "Bader_charge_e": 0.21, "moment_muB": 1.82}, "over_the_lowest_form_eV": {"r²SCAN+rVV10": 0.0}}], "lowest_form_over_the_lowest_state_of_Co_here_eV": {"r²SCAN+rVV10": 0.0, "rev-vdW-DF2": 0.0, "RPBE+D4": 0.0}}, {"defect": "Co in place of Cu, with one Cu vacancy", "searched": {"PET-OMAT": {"starts": 216, "forms": 184, "paths": 368}, "r²SCAN+rVV10": {"forms": 67, "paths": 27, "further_tops_looked_at": 22}}, "forms": [{"form": "A", "Co": {"height_A": -3.64, "neighbours_A": {"Cu": [2.47, 2.49, 2.5, 2.51, 2.52, 2.52, 2.52, 2.53, 2.53, 2.53, 2.53, 2.53]}, "next_atom_beyond_those_A": 3.52, "Voronoi_volume_A3": 11.3, "from_the_nearest_Cu_site_A": 0.03, "Bader_charge_e": 0.22, "moment_muB": 1.83}, "emptiest_Cu_site_before_it_was_emptied": {"height_A": -1.63, "neighbours_A": {"Cu": [2.5, 2.5, 2.5, 2.52, 2.52, 2.52, 2.52, 2.52, 2.52]}, "next_atom_beyond_those_A": 3.43, "Voronoi_volume_A3": 14.2}, "nearest_atom_to_that_site_now_A": 2.43, "Co_to_that_A": 4.33, "over_the_lowest_form_eV": {"r²SCAN+rVV10": 0.0}}, {"form": "B", "Co": {"height_A": -3.59, "neighbours_A": {"Cu": [2.46, 2.46, 2.48, 2.48, 2.51, 2.51, 2.54, 2.54, 2.54, 2.54, 2.56]}, "next_atom_beyond_those_A": 3.5, "Voronoi_volume_A3": 12.1, "from_the_nearest_Cu_site_A": 0.07, "Bader_charge_e": 0.21, "moment_muB": 1.85}, "emptiest_Cu_site_before_it_was_emptied": {"height_A": -1.63, "neighbours_A": {"Cu": [2.5, 2.5, 2.5, 2.52, 2.52, 2.52, 2.52, 2.52, 2.52]}, "next_atom_beyond_those_A": 3.28, "Voronoi_volume_A3": 14.2}, "nearest_atom_to_that_site_now_A": 2.43, "Co_to_that_A": 2.43, "over_the_lowest_form_eV": {"r²SCAN+rVV10": 0.03}}, {"form": "C", "Co": {"height_A": -1.66, "neighbours_A": {"Cu": [2.45, 2.48, 2.48, 2.52, 2.52, 2.53, 2.53, 2.54]}, "next_atom_beyond_those_A": 3.29, "Voronoi_volume_A3": 15.8, "from_the_nearest_Cu_site_A": 0.03, "Bader_charge_e": 0.18, "moment_muB": 1.91}, "emptiest_Cu_site_before_it_was_emptied": {"height_A": -1.63, "neighbours_A": {"Cu": [2.5, 2.5, 2.5, 2.51, 2.52, 2.52, 2.52, 2.52, 2.52]}, "next_atom_beyond_those_A": 3.28, "Voronoi_volume_A3": 14.2}, "nearest_atom_to_that_site_now_A": 2.44, "Co_to_that_A": 2.5, "over_the_lowest_form_eV": {"r²SCAN+rVV10": 0.16}}, {"form": "D", "Co": {"height_A": -1.7, "neighbours_A": {"Cu": [2.45, 2.45, 2.47, 2.47, 2.53, 2.54, 2.54, 2.54]}, "next_atom_beyond_those_A": 3.35, "Voronoi_volume_A3": 15.0, "from_the_nearest_Cu_site_A": 0.09, "Bader_charge_e": 0.18, "moment_muB": 1.94}, "emptiest_Cu_site_before_it_was_emptied": {"height_A": -3.66, "neighbours_A": {"Cu": [2.5, 2.5, 2.5, 2.51, 2.51, 2.51, 2.52, 2.52, 2.52, 2.52, 2.52, 2.52]}, "next_atom_beyond_those_A": 3.55, "Voronoi_volume_A3": 11.2}, "nearest_atom_to_that_site_now_A": 2.42, "Co_to_that_A": 2.42, "over_the_lowest_form_eV": {"r²SCAN+rVV10": 0.31}}], "lowest_form_over_the_lowest_state_of_Co_here_eV": {"r²SCAN+rVV10": 0.94, "rev-vdW-DF2": 0.83, "RPBE+D4": 1.16}, "main_hops": [{"hop": 1, "between_forms": ["D", "B"], "atoms_that_move_A": [["Co", 2.35]], "Co_at_the_top": {"height_A": -2.64, "neighbours_A": {"Cu": [2.35, 2.36, 2.36, 2.36, 2.69, 2.69, 2.72, 2.72]}, "next_atom_beyond_those_A": 3.21, "Voronoi_volume_A3": 15.1, "Bader_charge_e": 0.25, "moment_muB": 1.93}, "top_over_its_two_ends_eV": {"r²SCAN+rVV10": [0.39, 0.68]}, "top_over_the_lowest_form_eV": {"r²SCAN+rVV10": 0.71}}, {"hop": 2, "between_forms": ["one that isn't listed", "one that isn't listed"], "atoms_that_move_A": [["Cu", 2.4]], "Cu_at_the_top": {"height_A": -2.6, "neighbours_A": {"Cu": [2.34, 2.34, 2.35, 2.69, 2.7, 2.7, 2.71], "Co": [2.36]}, "next_atom_beyond_those_A": 3.26, "Voronoi_volume_A3": 15.1, "Bader_charge_e": 0.01, "moment_muB": 0.02}, "top_over_the_lowest_form_eV": {"r²SCAN+rVV10": 0.83}}, {"hop": 3, "between_forms": ["one that isn't listed", "one that isn't listed"], "atoms_that_move_A": [["Cu", 2.4]], "Cu_at_the_top": {"height_A": -2.56, "neighbours_A": {"Cu": [2.34, 2.35, 2.35, 2.68, 2.69, 2.72, 2.72], "Co": [2.36]}, "next_atom_beyond_those_A": 3.25, "Voronoi_volume_A3": 15.2, "Bader_charge_e": 0.01, "moment_muB": 0.02}, "top_over_the_lowest_form_eV": {"r²SCAN+rVV10": 0.83}}, {"hop": 4, "between_forms": ["one that isn't listed", "one that isn't listed"], "atoms_that_move_A": [["Cu", 2.4]], "Cu_at_the_top": {"height_A": -2.58, "neighbours_A": {"Cu": [2.34, 2.34, 2.35, 2.7, 2.7, 2.7, 2.72], "Co": [2.36]}, "next_atom_beyond_those_A": 3.26, "Voronoi_volume_A3": 15.2, "Bader_charge_e": 0.01, "moment_muB": 0.02}, "top_over_the_lowest_form_eV": {"r²SCAN+rVV10": 0.83}}, {"hop": 5, "between_forms": ["C", "D"], "atoms_that_move_A": [["Cu", 2.4]], "Cu_at_the_top": {"height_A": -2.57, "neighbours_A": {"Cu": [2.34, 2.35, 2.35, 2.69, 2.7, 2.71, 2.72], "Co": [2.36]}, "next_atom_beyond_those_A": 3.26, "Voronoi_volume_A3": 15.2, "Bader_charge_e": 0.01, "moment_muB": 0.02}, "top_over_its_two_ends_eV": {"r²SCAN+rVV10": [0.67, 0.52]}, "top_over_the_lowest_form_eV": {"r²SCAN+rVV10": 0.83}}], "lowest_route_along_[-101]": {"hops_in_a_repeat": 28, "repeat_A": {"[-101]": 7.55, "[1-21]": 4.36}, "highest_hop": 5, "migration_barrier_eV": {"r²SCAN+rVV10": 0.83, "rev-vdW-DF2": 0.93, "RPBE+D4": 0.96}}, "lowest_route_along_[1-21]": {"hops_in_a_repeat": 28, "repeat_A": {"[-101]": 7.55, "[1-21]": 4.36}, "highest_hop": 5, "migration_barrier_eV": {"r²SCAN+rVV10": 0.83, "rev-vdW-DF2": 0.93, "RPBE+D4": 0.96}}}, {"defect": "Co as an interstitial, or on a site beside an interstitial Cu atom", "searched": {"PET-OMAT": {"starts": 148, "forms": 62, "paths": 1210}, "r²SCAN+rVV10": {"forms": 12, "paths": 3, "further_tops_looked_at": 12}}, "forms": [{"form": "A", "Co": {"height_A": 0.1, "neighbours_A": {"C": [2.19, 2.19, 2.2, 2.2, 2.2, 2.2], "Cu": [2.36, 2.36, 2.36]}, "next_atom_beyond_those_A": 3.23, "Voronoi_volume_A3": 12.2, "from_the_nearest_Cu_site_A": 2.25, "Bader_charge_e": 0.46, "moment_muB": 1.62}, "over_the_lowest_form_eV": {"r²SCAN+rVV10": 0.0}}, {"form": "B", "Co": {"height_A": 0.1, "neighbours_A": {"C": [2.16, 2.17, 2.19, 2.2, 2.22, 2.23], "Cu": [2.31, 2.38, 2.42]}, "next_atom_beyond_those_A": 3.18, "Voronoi_volume_A3": 12.2, "from_the_nearest_Cu_site_A": 2.08, "Bader_charge_e": 0.47, "moment_muB": 1.63}, "over_the_lowest_form_eV": {"r²SCAN+rVV10": 0.07}}, {"form": "C", "Co": {"height_A": 0.09, "neighbours_A": {"C": [2.13, 2.17, 2.17, 2.23, 2.24, 2.28], "Cu": [2.27, 2.4, 2.49]}, "next_atom_beyond_those_A": 3.07, "Voronoi_volume_A3": 12.3, "from_the_nearest_Cu_site_A": 1.97, "Bader_charge_e": 0.46, "moment_muB": 1.63}, "over_the_lowest_form_eV": {"r²SCAN+rVV10": 0.09}}, {"form": "D", "Co": {"height_A": -0.04, "neighbours_A": {"C": [1.96, 2.33, 2.34, 2.35], "Cu": [2.33, 2.33, 2.33]}, "next_atom_beyond_those_A": 3.01, "Voronoi_volume_A3": 13.7, "from_the_nearest_Cu_site_A": 2.15, "Bader_charge_e": 0.44, "moment_muB": 1.82}, "over_the_lowest_form_eV": {"r²SCAN+rVV10": 0.34}}], "lowest_form_over_the_lowest_state_of_Co_here_eV": {"r²SCAN+rVV10": 0.77, "rev-vdW-DF2": 0.63, "RPBE+D4": 1.19}, "main_hops": [{"hop": 1, "between_forms": ["one that isn't listed", "one that isn't listed"], "atoms_that_move_A": [["Co", 2.36]], "Co_at_the_top": {"height_A": -0.04, "neighbours_A": {"C": [2.0, 2.12, 2.48, 2.54], "Cu": [2.26, 2.32, 2.49]}, "next_atom_beyond_those_A": 2.73, "Voronoi_volume_A3": 13.6, "Bader_charge_e": 0.43, "moment_muB": 1.81}, "top_over_the_lowest_form_eV": {"r²SCAN+rVV10": 0.37}}, {"hop": 2, "between_forms": ["B", "one that isn't listed"], "atoms_that_move_A": [["Co", 2.39]], "Co_at_the_top": {"height_A": -0.01, "neighbours_A": {"C": [2.01, 2.21, 2.22, 2.61], "Cu": [2.24, 2.36, 2.51]}, "next_atom_beyond_those_A": 2.65, "Voronoi_volume_A3": 13.5, "Bader_charge_e": 0.44, "moment_muB": 1.78}, "top_over_the_lowest_form_eV": {"r²SCAN+rVV10": 0.39}}, {"hop": 3, "between_forms": ["B", "D"], "atoms_that_move_A": [["Co", 1.42]], "Co_at_the_top": {"height_A": -0.04, "neighbours_A": {"C": [2.0, 2.16, 2.35], "Cu": [2.25, 2.36, 2.42]}, "next_atom_beyond_those_A": 2.61, "Voronoi_volume_A3": 13.6, "Bader_charge_e": 0.43, "moment_muB": 1.8}, "top_over_its_two_ends_eV": {"r²SCAN+rVV10": [0.33, 0.06]}, "top_over_the_lowest_form_eV": {"r²SCAN+rVV10": 0.39}}], "lowest_route_along_[-101]": {"hops_in_a_repeat": 5, "repeat_A": {"[-101]": 7.55, "[1-21]": 4.36}, "highest_hop": 3, "migration_barrier_eV": {"r²SCAN+rVV10": 0.39, "rev-vdW-DF2": 0.53, "RPBE+D4": 0.24}}, "lowest_route_along_[1-21]": {"hops_in_a_repeat": 5, "repeat_A": {"[-101]": 7.55, "[1-21]": 4.36}, "highest_hop": 3, "migration_barrier_eV": {"r²SCAN+rVV10": 0.39, "rev-vdW-DF2": 0.53, "RPBE+D4": 0.24}}}], "result": {"in the perfect crystal": {"carried_in_r²SCAN+rVV10_by": "Co in place of Cu, with one Cu vacancy", "activation_energy_eV": {"r²SCAN+rVV10": 2.11, "rev-vdW-DF2": 2.1, "RPBE+D4": 2.73}}, "along [-101]": {"carried_in_r²SCAN+rVV10_by": "Co as an interstitial, or on a site beside an interstitial Cu atom", "activation_energy_eV": {"r²SCAN+rVV10": 1.17, "rev-vdW-DF2": 1.17, "RPBE+D4": 1.43}}, "along [1-21]": {"carried_in_r²SCAN+rVV10_by": "Co as an interstitial, or on a site beside an interstitial Cu atom", "activation_energy_eV": {"r²SCAN+rVV10": 1.17, "rev-vdW-DF2": 1.17, "RPBE+D4": 1.43}}, "segregation_energy_eV_negative_if_bound": {"r²SCAN+rVV10": 0.01, "rev-vdW-DF2": 0.05, "RPBE+D4": 0.04}, "easiest_top_over_the_lowest_state_in_the_perfect_crystal_eV": {"r²SCAN+rVV10": 1.18, "rev-vdW-DF2": 1.21, "RPBE+D4": 1.47}, "easiest_direction_less_the_perfect_crystal_eV": {"r²SCAN+rVV10": -0.94, "rev-vdW-DF2": -0.94, "RPBE+D4": -1.3}, "agreement": "The methods agree on the sign. In r²SCAN+rVV10, rev-vdW-DF2 and RPBE+D4 the activation energy is lower along the interface. They span 0.36 eV, or 28% of the largest.", "with_the_segregation_energy_counted": {"about": "That difference plus the segregation energy is the change in the activation energy of the flux of Co, while it's dilute and in equilibrium with the perfect crystal. A strongly bound one soon fills its sites, and then gains less.", "easiest_direction_less_the_perfect_crystal_eV": {"r²SCAN+rVV10": -0.93, "rev-vdW-DF2": -0.89, "RPBE+D4": -1.26}, "agreement": "The methods agree on the sign. In r²SCAN+rVV10, rev-vdW-DF2 and RPBE+D4 that flux has a lower activation energy along the interface. They span 0.37 eV, or 29% of the largest."}, "log10_rates": {"about": "The common logarithm of (kT/h) exp(−E/kT), per second, with that activation energy as E. The prefactor is assumed, and entropies and correlation are left out, so it may be off by a few powers of ten.", "at_100_C": {"easiest direction": {"r²SCAN+rVV10": -2.9, "rev-vdW-DF2": -2.9, "RPBE+D4": -6.4, "spread": 3.5}, "perfect crystal": {"r²SCAN+rVV10": -15.6, "rev-vdW-DF2": -15.5, "RPBE+D4": -24.0, "spread": 8.5}}, "at_400_C": {"easiest direction": {"r²SCAN+rVV10": 4.4, "rev-vdW-DF2": 4.4, "RPBE+D4": 2.4, "spread": 2.0}, "perfect crystal": {"r²SCAN+rVV10": -2.7, "rev-vdW-DF2": -2.6, "RPBE+D4": -7.3, "spread": 4.7}}}}, "structures": {"of": "Co as an interstitial, or on a site beside an interstitial Cu atom, at the interface, relaxed in r²SCAN+rVV10", "cell_A": [[7.5521, 4.3602, 0.0], [-7.5521, 4.3602, 0.0], [0.0, 0.0, 22.0995]], "interface_at_z_A": 11.05, "symbols": "C C C C C C C C C C C C C C C C C C C C C C C C C C Cu Cu Cu Cu Cu Cu Cu Cu Cu Cu Cu Cu C C C C C C C C C C C C C C C C C C C C C C C C C C Cu Cu Cu Cu Cu Cu Cu Cu Cu Cu Cu Cu Cu Cu Cu Cu Cu Cu Cu Cu Cu Cu Cu Cu Cu Cu Cu Cu Cu Cu Cu Cu Cu Cu Cu Cu Cu Cu Cu Cu Cu Cu Cu Cu Cu Cu Cu Cu Cu Cu Cu Cu Cu Cu Cu Cu Cu Cu Cu Cu Cu Cu Cu Cu Cu Cu Cu Cu Cu Cu Cu Cu Co", "lowest_form_A": [[5.22, 5.0, 16.0], [4.83, 3.66, 16.0], [2.9, 5.67, 15.99], [2.51, 4.33, 15.99], [3.48, 3.32, 15.99], [3.09, 1.98, 15.99], [0.57, 6.34, 15.98], [0.19, 5.0, 15.98], [1.15, 3.99, 15.98], [0.77, 2.65, 15.99], [1.73, 1.64, 15.99], [1.35, 0.3, 15.99], [5.8, 2.65, 15.99], [5.41, 1.31, 15.99], [6.38, 0.3, 15.98], [6.0, -1.04, 15.99], [6.96, -2.05, 15.99], [6.58, -3.39, 16.0], [7.54, 4.33, 15.99], [7.16, 2.98, 15.99], [4.06, 0.97, 15.99], [3.67, -0.37, 15.99], [4.64, -1.38, 15.99], [4.25, 6.0, 16.0], [2.32, -0.7, 15.99], [1.93, 6.67, 15.99], [3.96, 5.72, 19.25], [2.7, -0.82, 19.25], [0.18, 7.9, 19.25], [6.48, -3.0, 19.25], [5.22, -0.82, 19.25], [1.45, 1.36, 19.25], [0.19, 3.54, 19.26], [6.48, 1.36, 19.26], [3.96, 1.36, 19.25], [2.7, 3.54, 19.25], [1.44, 5.73, 19.26], [5.22, 3.54, 19.25], [5.21, 5.01, 12.73], [3.86, 4.67, 12.74], [2.9, 5.68, 12.77], [1.54, 5.35, 12.84], [3.47, 3.33, 12.74], [2.12, 2.99, 12.76], [0.57, 6.36, 12.83], [6.75, 1.66, 12.84], [1.15, 4.0, 12.83], [7.34, -0.7, 12.84], [1.73, 1.65, 12.73], [0.37, 1.32, 12.74], [5.78, 2.67, 12.77], [4.44, 2.33, 12.74], [6.36, 0.31, 12.83], [5.01, -0.02, 12.76], [6.95, -2.05, 12.77], [5.6, -2.37, 12.74], [7.54, 4.34, 12.74], [6.18, 4.0, 12.75], [4.05, 0.98, 12.73], [2.69, 0.65, 12.71], [4.63, -1.36, 12.74], [3.28, -1.7, 12.74], [2.31, -0.69, 12.73], [0.96, 7.7, 12.76], [5.22, 5.0, 21.28], [3.96, -1.54, 21.28], [1.44, 7.18, 21.28], [0.18, 0.64, 21.28], [6.48, -1.54, 21.28], [2.7, 0.64, 21.28], [1.44, 2.82, 21.28], [0.18, 5.0, 21.28], [5.22, 0.64, 21.28], [3.96, 2.82, 21.28], [2.7, 5.0, 21.28], [6.48, 2.82, 21.28], [6.48, 4.27, 1.22], [5.22, -2.27, 1.22], [2.71, 6.46, 1.22], [1.45, -0.09, 1.22], [0.19, 2.09, 1.22], [3.96, -0.09, 1.22], [2.7, 2.09, 1.22], [1.45, 4.27, 1.21], [6.48, -0.09, 1.21], [5.22, 2.09, 1.22], [3.96, 4.27, 1.22], [0.19, 6.45, 1.21], [0.19, 7.9, 3.26], [6.48, -3.0, 3.26], [3.97, 5.73, 3.26], [2.71, -0.81, 3.26], [1.45, 1.36, 3.26], [5.22, -0.81, 3.26], [3.96, 1.37, 3.26], [2.7, 3.55, 3.26], [0.19, 3.54, 3.26], [6.48, 1.37, 3.26], [5.22, 3.55, 3.26], [1.45, 5.73, 3.26], [1.45, 7.18, 5.3], [0.18, 0.63, 5.31], [5.22, 5.0, 5.33], [3.97, -1.53, 5.31], [2.7, 0.64, 5.33], [6.48, -1.55, 5.3], [5.21, 0.64, 5.3], [3.95, 2.83, 5.31], [1.44, 2.81, 5.3], [0.18, 5.0, 5.28], [6.47, 2.82, 5.3], [2.71, 5.0, 5.3], [2.72, 6.47, 7.34], [1.45, -0.1, 7.37], [6.48, 4.26, 7.37], [5.23, -2.26, 7.37], [3.97, -0.08, 7.37], [0.19, 2.08, 7.34], [6.48, -0.09, 7.31], [5.21, 2.1, 7.33], [2.7, 2.1, 7.37], [1.45, 4.27, 7.31], [0.19, 6.46, 7.31], [3.95, 4.28, 7.37], [3.98, 5.74, 9.39], [2.72, -0.8, 9.4], [0.19, 7.88, 9.42], [6.48, -3.01, 9.39], [5.25, -0.8, 9.41], [1.44, 1.35, 9.4], [0.18, 3.51, 9.32], [6.45, 1.39, 9.31], [3.95, 1.38, 9.4], [2.68, 3.56, 9.41], [1.48, 5.75, 9.32], [5.2, 3.56, 9.39], [0.18, 5.01, 11.15]], "top_of_the_easiest_route_A": [[5.22, 5.0, 16.0], [4.83, 3.66, 16.0], [2.9, 5.67, 15.99], [2.51, 4.33, 15.99], [3.48, 3.32, 15.99], [3.09, 1.98, 15.99], [0.57, 6.34, 15.98], [0.19, 5.0, 15.98], [1.15, 3.99, 15.98], [0.77, 2.65, 15.99], [1.73, 1.64, 15.99], [1.35, 0.3, 15.99], [5.8, 2.65, 15.99], [5.41, 1.31, 15.99], [6.38, 0.3, 15.98], [6.0, -1.04, 15.99], [6.96, -2.05, 15.99], [6.58, -3.39, 16.0], [7.54, 4.33, 15.99], [7.16, 2.98, 15.99], [4.06, 0.97, 15.99], [3.67, -0.37, 15.99], [4.64, -1.38, 15.99], [4.25, 6.0, 16.0], [2.32, -0.7, 15.99], [1.93, 6.67, 15.99], [3.96, 5.72, 19.25], [2.7, -0.82, 19.25], [0.18, 7.9, 19.25], [6.48, -3.0, 19.25], [5.22, -0.82, 19.25], [1.45, 1.36, 19.25], [0.19, 3.54, 19.26], [6.48, 1.36, 19.26], [3.96, 1.36, 19.25], [2.7, 3.54, 19.25], [1.44, 5.73, 19.26], [5.22, 3.54, 19.25], [5.21, 5.01, 12.76], [3.85, 4.67, 12.77], [2.88, 5.68, 12.77], [1.53, 5.34, 12.74], [3.47, 3.34, 12.83], [2.11, 3.0, 12.83], [0.56, 6.35, 12.74], [6.76, 1.65, 12.73], [1.14, 4.0, 12.75], [7.34, -0.7, 12.74], [1.71, 1.66, 12.89], [0.36, 1.32, 12.82], [5.79, 2.66, 12.77], [4.44, 2.33, 12.83], [6.37, 0.31, 12.74], [5.02, -0.03, 12.81], [6.95, -2.04, 12.76], [5.6, -2.37, 12.76], [7.53, 4.34, 12.8], [6.18, 4.0, 12.76], [4.05, 0.98, 12.87], [2.68, 0.64, 12.96], [4.63, -1.37, 12.81], [3.27, -1.71, 12.83], [2.3, -0.71, 12.88], [0.94, 7.69, 12.81], [5.23, 5.01, 21.27], [3.97, -1.54, 21.27], [1.45, 7.19, 21.27], [0.19, 0.65, 21.27], [6.48, -1.54, 21.27], [2.71, 0.65, 21.27], [1.45, 2.83, 21.27], [0.19, 5.01, 21.27], [5.23, 0.64, 21.27], [3.97, 2.82, 21.27], [2.71, 5.0, 21.27], [6.49, 2.83, 21.27], [6.5, 4.3, 1.2], [5.24, -2.25, 1.21], [2.72, 6.47, 1.21], [1.46, -0.07, 1.2], [0.2, 2.11, 1.21], [3.98, -0.07, 1.2], [2.72, 2.11, 1.2], [1.46, 4.29, 1.21], [6.5, -0.07, 1.21], [5.24, 2.11, 1.2], [3.98, 4.29, 1.2], [0.21, 6.47, 1.21], [0.22, 7.94, 3.24], [6.5, -2.96, 3.25], [3.99, 5.74, 3.25], [2.73, -0.79, 3.24], [1.47, 1.4, 3.24], [5.24, -0.79, 3.24], [3.99, 1.4, 3.23], [2.73, 3.58, 3.24], [0.2, 3.58, 3.25], [6.51, 1.4, 3.25], [5.25, 3.58, 3.24], [1.47, 5.75, 3.26], [1.48, 7.21, 5.29], [0.22, 0.68, 5.28], [5.25, 5.03, 5.32], [3.99, -1.52, 5.28], [2.73, 0.68, 5.25], [6.49, -1.5, 5.29], [5.26, 0.68, 5.26], [4.0, 2.86, 5.27], [1.46, 2.86, 5.28], [0.22, 5.04, 5.32], [6.54, 2.87, 5.27], [2.73, 5.03, 5.31], [2.74, 6.49, 7.34], [1.49, -0.04, 7.29], [6.54, 4.34, 7.34], [5.24, -2.22, 7.35], [4.0, -0.05, 7.26], [0.2, 2.16, 7.3], [6.5, -0.03, 7.35], [5.31, 2.17, 7.25], [2.74, 2.15, 7.26], [1.49, 4.31, 7.37], [0.25, 6.51, 7.35], [4.0, 4.3, 7.36], [3.99, 5.76, 9.39], [2.75, -0.75, 9.33], [0.25, 7.97, 9.38], [6.5, -2.92, 9.37], [5.24, -0.74, 9.4], [1.42, 1.44, 9.27], [0.21, 3.61, 9.38], [6.56, 1.44, 9.37], [4.12, 1.46, 9.15], [2.76, 3.54, 9.41], [1.5, 5.76, 9.39], [5.3, 3.62, 9.37], [-4.6, 5.35, 11.01]]}, "notes_on_the_results": {"doubts": ["For Co as an interstitial, or on a site beside an interstitial Cu atom, at the interface: in RPBE+D4, the program warns that its dispersion energy at its highest point along [-101] may not compare with other structures'.", "For Co as an interstitial, or on a site beside an interstitial Cu atom, at the interface: in RPBE+D4, the program warns that its dispersion energy at its highest point along [1-21] may not compare with other structures'."]}, "run_times": ["r²SCAN+rVV10 stresses of the perfect crystal, for its lattice, in the DFT code (1 atoms): 5 s on 16 vCPUs (AMD EPYC).", "search for forms and paths on the learned potential PET-OMAT, 27 runs (107 to 137 atoms): 2 to 1,314 s each on 8 vCPUs (AMD EPYC, Intel Xeon).", "search for forms and paths on the learned potential PET-OMAT, 2 runs (135 to 137 atoms): 1,090 to 3,392 s each on 16 vCPUs (AMD EPYC).", "r²SCAN+rVV10 relaxations of forms, paths and saddles in the DFT code, 131 runs (135 to 137 atoms): 383 to 14,190 s each on 16 vCPUs (AMD EPYC, AMD EPYC 9755, Intel Xeon).", "r²SCAN+rVV10 single point, with a search for lower electronic states, in the DFT code, 14 runs (107 to 137 atoms): 34 to 55 s each on one H100.", "rev-vdW-DF2 stresses of the perfect crystal, for its lattice, in the DFT code (1 atoms): 6 s on 16 vCPUs (AMD EPYC).", "rev-vdW-DF2 single point, with a search for lower electronic states, in the DFT code, 2 runs (108 to 136 atoms): 655 to 724 s each on 16 vCPUs (AMD EPYC 9755, Intel Xeon).", "RPBE+D4 stresses of the perfect crystal, for its lattice, in the DFT code (1 atoms): 6 s on 16 vCPUs (AMD EPYC).", "RPBE+D4 single point, with a search for lower electronic states, in the DFT code, 2 runs (108 to 136 atoms): 431 to 1,005 s each on 16 vCPUs (Intel Xeon, Intel Xeon 6975P-C).", "r²SCAN+rVV10 single point, with a search for lower electronic states, in the DFT code, 10 runs (108 to 135 atoms): 1,140 to 2,729 s each on 16 vCPUs (AMD EPYC, AMD EPYC 9755, Intel Xeon, Intel Xeon 6975P-C).", "rev-vdW-DF2 single point, with a search for lower electronic states, in the DFT code, 11 runs (107 to 137 atoms): 24 to 38 s each on one H100.", "RPBE+D4 single point, with a search for lower electronic states, in the DFT code, 11 runs (107 to 137 atoms): 24 to 42 s each on one H100.", "rev-vdW-DF2 single point, with a search for lower electronic states, in the DFT code (136 atoms): 27 s on one H200.", "RPBE+D4 single point, with a search for lower electronic states, in the DFT code (136 atoms): 23 s on one H200.", "r²SCAN+rVV10 relaxations of forms, paths and saddles in the DFT code, 19 runs (107 to 108 atoms): 245 to 2,351 s each on 8 vCPUs (AMD EPYC, Intel Xeon).", "r²SCAN+rVV10 single point, with a search for lower electronic states, in the DFT code (108 atoms): 32 s on one H200.", "rev-vdW-DF2 single point, with a search for lower electronic states, in the DFT code (108 atoms): 473 s on 8 vCPUs (AMD EPYC).", "RPBE+D4 single point, with a search for lower electronic states, in the DFT code (108 atoms): 356 s on 8 vCPUs (AMD EPYC)."]}